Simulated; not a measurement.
{"formula": "MnSbTe3", "space_group": "Pnma", "property": "band gap", "method": {"name": "HSE06, without phonons or spin–orbit coupling", "program": "dft", "known_error": "In our tests HSE06 and r²SCAN disagreed on which magnets are half-metals, as on Co₂MnSi and Co₂FeSi, and we have no test of one spin's gap against measurement."}, "notes": ["HSE06 exaggerates a metal's splitting of the spins, and can make a half-metal of one that really has no such gap, or no moments.", "The calculation keeps the crystal's symmetry, so it could miss a gap that needs orbitals or charges to order, or atoms to pair.", "The remaining notes are on the crystal's structure and ground state.", "r²SCAN+rVV10 can give a metal moments that are too large, or that the real one lacks, and can choose the wrong order."], "structure": {"cell": {"a": 10.054, "b": 4.141, "c": 14.185}, "sites": [["Mn", "4c", 0.1572, 0.25, 0.0411], ["Sb", "4c", 0.0273, 0.25, 0.6478], ["Te", "4c", 0.1679, 0.25, 0.4706], ["Te", "4c", 0.2889, 0.25, 0.2115], ["Te", "4c", 0.4967, 0.25, 0.6126]], "relaxed_in": "r²SCAN+rVV10", "starting_structure": "a guess, made by putting other elements into a known structure and scaling its cell"}, "values": {"band_gap_eV": 0.0, "gap_of_one_spin_eV": 1.47}, "ground_state": {"method": "r²SCAN+rVV10", "program": "dft", "energy_above_hull_meV_per_atom": 25, "band_gap_eV": 0.0, "band_gap_with_spin_orbit_eV": 0.0, "magnetic_order": "ferromagnetic"}, "notes_on_the_results": {"notes": ["It is a half-metal in HSE06: the minority spin has a gap of 1.47 eV, with the Fermi level about 0.5 eV above the gap's lower edge.", "In r²SCAN+rVV10 it is a half-metal too."]}, "run_times": {"this_property": ["HSE06 single point with band energies, 2 runs (20 atoms, 32 k-points, bands at 11 k-points, spin-polarised): 2.4 to 2.6 min each on 32 vCPUs (AMD EPYC).", "PBEsol+U single point, 2 runs (20 atoms, 6 k-points, spin-polarised): 11 to 12 s each on 4 vCPUs (AMD EPYC).", "PBEsol+U search for the lowest filling of the orbitals (20 atoms, 6 k-points, spin-polarised, light settings): 19 s on 4 vCPUs (AMD EPYC).", "Together these used 2.8 vCPU-hours."]}}